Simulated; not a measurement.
{"material": "amorphous Ge₂₃Sb₁₇Te₆₀", "family": "chalcogenide glasses", "design": {"Ge": 23, "As": 0, "Sb": 17, "Si": 0, "Ga": 0, "chalcogens": {"Te": 100}}, "nominal_atomic_percent": {"Ge": 23, "Sb": 17, "Te": 60.0}, "method": "One small cell of this glass, which a learned potential quenched from the melt. r²SCAN-D3 in the DFT code relaxed the atoms without spin, in a cell whose volume the potential had set, and HSE06 was run on the result. A gap lies between a cell's highest filled and lowest empty levels at Γ. The gap without tail states leaves about four orbitals per hundred atoms out of each band. The formation energy is from the elements' crystals, with no correction. The quench is many orders of magnitude faster than any real melt's, and the glass has no hydrogen or pores, so a deposited film may be denser or lighter. This composition may crystallise or unmix when it is really melted. In tests r²SCAN-D3 lowered the potential's resting cells by 20 to 75 meV/atom, so the potential's structures are approximate.", "check_against_measurements": "None of these values has been checked against measurements.", "atoms_in_the_cell": {"Ge": 19, "Sb": 14, "Te": 49}, "shows_crystalline_order": false, "formation_energy_ev_per_atom": 0.017, "r2scan_gap_ev": 0.245, "r2scan_gap_without_tail_states_ev": 0.847, "hse06_gap_ev": 0.376, "hse06_gap_without_tail_states_ev": 1.124, "relaxation": {"converged": true, "steps": 11, "energy_change_ev": -2.119, "largest_force_left_ev_per_angstrom": 0.056}, "structure_from_the_learned_potential": {"cubic_cell_side_angstrom": 13.945, "positions_angstrom": {"Ge": [[7.366, 11.324, 7.876], [13.183, 3.788, 7.427], [4.132, 11.758, 3.018], [6.465, 0.377, 5.892], [1.755, 12.838, 13.921], [9.398, 6.798, 11.718], [7.12, 2.459, 12.011], [8.497, 8.186, 5.124], [12.251, 0.321, 7.428], [11.246, 1.116, 13.268], [13.724, 12.726, 5.333], [7.469, 0.986, 1.975], [10.474, 3.256, 9.966], [0.398, 10.902, 11.127], [4.061, 12.333, 8.422], [11.114, 1.232, 1.953], [5.457, 8.587, 2.812], [8.933, 13.475, 10.131], [0.557, 9.531, 7.039]], "Sb": [[2.858, 7.029, 9.102], [11.101, 10.471, 8.121], [11.634, 5.68, 0.514], [5.558, 3.796, 3.752], [2.784, 9.1, 0.038], [10.221, 8.759, 2.626], [1.138, 6.595, 13.91], [0.424, 2.043, 10.674], [4.399, 4.684, 0.309], [6.716, 5.233, 9.041], [9.713, 3.859, 4.346], [7.726, 10.85, 0.213], [2.451, 3.735, 5.754], [1.158, 0.788, 1.873]], "Te": [[12.241, 3.409, 2.912], [3.575, 4.316, 8.292], [8.367, 9.321, 11.3], [2.217, 13.499, 4.384], [12.784, 8.167, 8.441], [9.967, 3.402, 12.702], [1.848, 13.253, 11.303], [10.629, 10.963, 11.045], [2.911, 9.227, 3.212], [0.848, 1.704, 7.306], [2.836, 8.389, 6.606], [9.589, 5.842, 9.097], [5.199, 0.751, 3.376], [4.23, 11.989, 0.277], [2.697, 5.212, 12.017], [7.929, 2.103, 9.47], [6.997, 10.771, 3.07], [2.274, 5.203, 2.152], [5.547, 7.84, 9.374], [10.863, 2.677, 6.861], [7.112, 3.246, 6.02], [9.22, 13.124, 7.406], [0.239, 5.457, 5.727], [11.905, 0.592, 10.212], [5.55, 7.804, 0.312], [0.718, 11.951, 7.97], [10.498, 10.775, 0.685], [13.666, 2.429, 13.452], [6.688, 5.175, 11.873], [6.17, 6.871, 4.65], [4.526, 1.674, 11.34], [8.984, 6.751, 0.888], [2.772, 9.614, 11.057], [9.309, 0.364, 3.689], [13.723, 10.042, 4.509], [12.033, 7.342, 12.159], [11.046, 10.705, 5.01], [12.797, 7.591, 2.317], [12.808, 13.237, 2.481], [5.405, 11.408, 6.178], [4.058, 1.774, 0.095], [0.193, 10.689, 0.035], [8.582, 8.972, 7.815], [4.587, 0.944, 7.772], [6.307, 12.031, 10.146], [13.221, 4.688, 9.892], [10.466, 6.38, 5.377], [7.607, 3.617, 1.713], [7.95, 13.708, 13.605]]}}, "structure_relaxed_by_dft": {"cubic_cell_side_angstrom": 13.945, "positions_angstrom": {"Ge": [[7.383, 11.142, 7.72], [13.228, 3.874, 7.46], [4.209, 11.749, 3.114], [6.517, 0.634, 5.969], [1.718, 12.712, 0.017], [9.832, 7.326, 11.782], [6.881, 2.153, 11.769], [8.619, 8.199, 4.94], [11.897, 0.449, 7.434], [11.193, 0.915, 13.383], [13.706, 12.962, 5.102], [7.57, 1.04, 2.061], [10.449, 3.3, 10.21], [0.165, 10.639, 11.322], [4.01, 12.289, 8.223], [11.226, 1.357, 2.001], [5.555, 8.515, 2.724], [8.824, 13.575, 9.789], [0.433, 9.516, 7.033]], "Sb": [[2.544, 7.343, 9.472], [11.138, 10.382, 8.065], [11.964, 5.816, 0.321], [5.686, 3.956, 3.543], [2.836, 9.088, 0.138], [10.357, 8.753, 2.476], [1.106, 6.457, 0.105], [0.422, 1.946, 10.714], [4.445, 4.473, 0.217], [6.23, 5.233, 9.058], [9.767, 3.824, 4.461], [7.764, 10.898, 0.275], [2.647, 3.82, 6.083], [1.385, 0.913, 1.59]], "Te": [[12.2, 3.614, 2.936], [3.44, 4.401, 8.733], [8.436, 9.488, 11.207], [2.308, 13.374, 4.412], [12.672, 7.925, 8.179], [10.087, 3.292, 12.908], [1.464, 13.055, 11.416], [10.749, 10.942, 10.948], [3.053, 9.186, 3.255], [0.812, 1.778, 7.045], [2.909, 8.774, 7.032], [9.56, 5.864, 9.661], [5.272, 0.835, 3.33], [4.205, 11.789, 0.278], [2.679, 5.149, 12.104], [7.938, 2.124, 9.285], [7.084, 10.703, 3.056], [2.242, 5.08, 2.187], [5.336, 7.881, 9.563], [10.72, 3.006, 7.137], [6.87, 3.49, 6.031], [9.336, 13.006, 7.186], [0.462, 5.633, 5.958], [11.899, 0.46, 10.135], [5.537, 7.629, 0.259], [0.02, 11.716, 8.336], [10.586, 10.905, 0.651], [13.707, 2.329, 13.493], [6.48, 4.821, 11.866], [6.231, 6.78, 4.542], [4.412, 1.313, 10.991], [9.099, 6.714, 0.295], [2.781, 9.711, 11.163], [9.458, 0.409, 3.738], [13.757, 10.267, 4.476], [12.353, 7.789, 12.147], [11.001, 10.512, 4.744], [12.894, 7.534, 2.422], [12.977, 13.383, 2.427], [5.453, 11.493, 6.054], [4.189, 1.49, 13.816], [0.247, 10.589, 0.418], [8.495, 8.764, 7.676], [4.394, 0.94, 7.572], [6.292, 12.113, 9.914], [13.187, 4.564, 9.998], [10.462, 6.374, 5.496], [7.82, 3.622, 1.597], [7.903, 13.755, 13.704]]}}, "run_times": ["a learned potential's quench at 0.5 K/ps in LAMMPS, 4 melts to a run, 4 runs (400 atoms): 5,783 to 6,894 s each on 4 vCPUs (AMD EPYC).", "a learned potential's quench of 6 small cells in LAMMPS (82 atoms): 272 s on 4 vCPUs (AMD EPYC).", "r²SCAN-D3 relaxation, 6 runs (80 to 83 atoms): 145 to 365 s each on 16 vCPUs (AMD EPYC, Intel Xeon).", "r²SCAN-D3 single point, 6 runs (80 to 83 atoms): 11 to 34 s each on 16 vCPUs (AMD EPYC, Intel Xeon).", "HSE06 single point, 6 runs (80 to 83 atoms): 31 to 51 s each on 16 vCPUs (AMD EPYC, Intel Xeon)."]}